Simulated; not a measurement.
{"formula": "Ca2Pd7InP3", "space_group": "I-4m2", "property": "Bader charges", "method": {"name": "r²SCAN, with Bader's analysis of the density", "program": "our DFT code", "known_error": "In our tests on over 100 crystals, our DFT code's and VASP's mean charges of an element differed by 0.01 e in the median, and by about 0.3 e at most, in perchlorates, where our DFT code's match a calculation with all the electrons."}, "notes": ["Sites are numbered by element in the order of the structure's list, and are given only where an element's atoms differ by 0.05 e or more.", "A Bader charge is not an oxidation state: in a salt it's usually smaller, and in an alloy it also counts how the atoms share the space.", "Our own script averages the atoms' charges, and gives any maximum of the density on a bond between two like atoms of a non-metal or metalloid to those atoms.", "Electrons between the atoms, as in an electride, count as an atom's unless the density has a maximum there."], "values": {"mean_charges_e": {"Ca": 1.44, "Pd": -0.33, "In": 0.79, "P": -0.45}, "charges_of_unlike_sites_e": {"Pd1": -0.31, "Pd2": -0.45, "Pd3": -0.28, "Pd4": -0.28, "P1": -0.56, "P2": -0.4}, "mean_basin_volumes_Å3": {"Ca": 12.9, "Pd": 18.6, "In": 15.3, "P": 17.4}}, "structure": {"cell": {"a": 4.109, "c": 26.459}, "sites": [["Ca", "4e", 0, 0, 0.3344], ["Pd", "2a", 0, 0, 0], ["Pd", "4e", 0, 0, 0.21], ["Pd", "4f", 0, 0.5, 0.0739], ["Pd", "4f", 0, 0.5, 0.5753], ["In", "2b", 0, 0, 0.5], ["P", "2c", 0, 0.5, 0.25], ["P", "4e", 0, 0, 0.122]], "relaxed_in": "r²SCAN", "starting_structure": "a guess, made by putting other elements into a structure that a learned potential had relaxed, and scaling its cell"}, "ground_state": {"method": "r²SCAN", "program": "our DFT code", "energy_above_hull_meV_per_atom": 0, "magnetic_order": "none"}, "run_times": {"this_property": ["Our DFT code, r²SCAN single point with Bader charges (13 atoms, 400 k-points): 56 s on 4 vCPUs (AMD EPYC)."]}}